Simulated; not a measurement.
{"film": "amorphous In–Zn oxide (In:Zn = 2:1)", "defect": "one F in place of an O", "series": "F atoms in place of O in amorphous In–Zn oxide (In:Zn = 2:1), from site to site", "method": "Plane-wave PAW DFT in our DFT code, at the one k-point (¼, ¼, ¼) and at the film's own fixed lattice. r²SCAN found the structures, with the middle of a smooth cutoff at 330 eV in the searches and then at 540 eV. HSE06, DD-PBE0 and HISS are single points at those structures, at 510 eV. DD-PBE0 has 1/ε∞ = 0.246 of exact exchange, by the film's calculated ε∞, and HISS is a double range-separated hybrid. An even number of electrons was relaxed without spin, and then tested for a lower magnetic state in r²SCAN, but not in the hybrids. \"HSE06, relaxed\" is no single point, but has each structure converged again in HSE06. At each charge DFT relaxed starting structures about the site. Where a first round of those gave a form of the wanted sort, with an even number of electrons, a learned potential proposed more. The lowest form of that sort was taken, which needn't be the lowest in the cell. Where hops were searched, it then settled, step by step, into any lower minimum that it reaches with its charge kept, either over less than 0.2 eV or, if that minimum is no hop away, by a way no higher than its lowest hop. The film wasn't annealed about it. At +1 it's the ion F⁻ at the chosen O's site, or within 2.5 Å of it. At −1, r²SCAN searched for a form that traps two further electrons on metals, of which one lies within 4.2 Å of that site or of the ion. Where there is none, or the level (+1/−1) lies over the conduction edge, it's a shallow donor as far as this search shows, and any such trap is at most metastable. Its starts had the ion at or beside its site, so that form and level are for an ion that has had no time to diffuse away. Parting into a neutral vacancy and a distant ion is often lower, and is estimated apart, where both were calculated. That adds the vacancy's formation energy to that of the added ion that is its cell's lowest in r²SCAN, with no interaction or barrier. Charge 0 wasn't searched, since all three traps of one electron that we tested gave it to the band in a larger cell. A hop moves the defect by over 1.5 Å, or changes which anions are bonded to each other. It keeps its charge all the way, and in r²SCAN has a barrier back of at least 0.15 eV. Ways on which the charge leaves for a band weren't aimed at, and don't count. A move of under 2.5 Å counts only if the ion both loses a metal and gains one. Changing places with an O was hardly searched. A hop may only cross the void that it's in, and leaving that can take several times as much, so the lowest doesn't show how mobile it is. Its hops were aimed at places between the film's atoms. Most leave its own site vacant, though an O may move in. Those by way of a second vacancy, which may be far lower, weren't searched. A hop's barrier is r²SCAN's highest saddle over the start, with no zero-point energy or correction for images. Where it has several, those within 0.1 eV of that one were tested too, and some lower ones, as where its prefactor is large. Its rate adds the waiting time over any of them that lengthens the wait by a quarter or more in some method. An untested one may still be the slowest. A rate is along that one way, and counts no time in any minimum but the start. A hop's end may fall further. A single hop may be undone, so these aren't the activation energies of diffusion. Climbing-image nudged elastic bands (NEBs) ran towards the likeliest neighbouring minima. A saddle was sought at each hump, and any that converged was relaxed down both sides, until saddles, or NEBs with no hump, joined the two ends, or a few rounds had run. The lowest hops found are given, with each sort of end in turn. Rates are from harmonic transition-state theory with quantum modes and no thermal expansion, times Skodje and Truhlar's tunnelling factor for a parabolic barrier. A prefactor is one saddle's rate divided by exp(−barrier/kT), so it includes the zero-point energy, which the barrier leaves out. Every method's rate has r²SCAN's prefactor, in which any other mode within 15 cm⁻¹ of zero counts as 15. The modes are the whole cell's, at the lower cutoff. Structures and charges are r²SCAN's. A way that was still unjoined after a few rounds of NEBs was dropped, unless those put it under every joined hop, in which case more were run. In, Ga and Zn count as bonded to O, F or N within 2.65, 2.35 and 2.5 Å, and to Cl within 0.35 more. Two anions are bonded within 2.1 Å, or 2.3 with Cl. A metal's count of O leaves out an added O₂. Its bond to O is broken or made if it passes that length by 0.15 Å on both sides.", "film's_making": "The film is modelled by 8 cubic, periodic and stoichiometric cells of 168 atoms, with no surface and no hydrogen of their own. A learned potential cooled each from a melt, at 30 K/ps from 1,900 to 700 K, at no pressure. Most compositions were cooled more slowly, but those like this one then tend to crystallise. r²SCAN relaxed the cells to zero pressure, though a cube keeps a shear stress of about 1 GPa, and aged them: it put a vacancy (neutral, and +2) or a proton at each O, or a hydride beside each metal atom, relaxed, undid that and relaxed again, and kept any form that was over 0.04 eV lower with no O–O or metal–metal bond. A wider search can still find lower ones. A sputtered or ALD film isn't made so, and its structure may differ.", "known_errors": "At 14 sites of seven such defects in two compositions, r²SCAN's search was repeated with about twice the starts and paths. Two, of F and Cl in an O's place, found lower starts and hadn't ended. Of the others' 14 lowest barriers, eight stayed within 0.05 eV, and six fell, by 3 to 23%, so a lower hop is often missed. Converged again in cells four times as large, in r²SCAN at the lower cutoff, 13 barriers moved by 0.06 eV (root mean square; 4% of their mean), and one of them by about 20%. Another, which moves 26 atoms, didn't converge there. At the same structures, 94 r²SCAN barriers, none of them O₂'s, differed in VASP by 0.05 eV (root mean square; 4% of their mean), and the oxide ion's by 9%. Against the RPA at the same structures, 131 barriers of F, Cl, N₂ and the oxide ion differed by 8% in r²SCAN, 4% in HSE06, 5% in DD-PBE0 and 14% in HISS (root mean squares, over their mean of 1.3 eV). These defects' prefactors weren't tested, and nor was the harmonic approximation.", "lab_check": "We know of no measured barrier or rate that is surely this defect's, so these values are unchecked.", "cell": {"atoms": "In48 Zn24 O96", "side_Å": 13.01, "film's_density_g/cm³": 6.48}, "site": "cell 7, site 121 (In2Zn), an O that was chosen at random, apart from its cell's others", "charges": [{"charge": "+1", "start": {"it_is": "a fluoride ion", "its_anions": [{"atom": "F", "its_metals_(and_how_many_O_each_has)": "In at 2.05 Å (4 O), In at 2.29 Å (5 O)", "Bader_charge_e": -0.8}]}, "search": "36 relaxations at neighbouring places, 12 NEBs and 12 saddles, some of which may be the same", "hops": [{"hop": "F changes places with an O", "its_move_Å": 3.39, "its_metals": {"kept": "none", "lost": "In2", "gained": "In3"}, "from_its_site_at_the_start_and_the_end_Å": [0.9, 3.8], "an_O_ends_within_1_Å_of_where_it_was": true, "saddles_on_the_way": 2, "film's_change": {"furthest_move": "F by 3.39 Å", "move_over_0.5_Å": "1 F, 10 O, 4 Zn and 2 In", "bonds_broken": "6 In–O and 6 Zn–O", "bonds_made": "6 In–O and 4 Zn–O"}, "saddle": {"its_unstable_mode_moves_most": "O", "its_anions": [{"atom": "F", "its_metals_(and_how_many_O_each_has)": "In at 2.17 Å (4 O), In at 2.18 Å (5 O), In at 2.57 Å (5 O)", "Bader_charge_e": -0.81}], "moving_O's_metals": "Zn at 1.97 Å (4 O), In at 2.13 Å (5 O), In at 2.15 Å (5 O)", "atoms_within_3.5_Å_of_the_moving_O_xyz": "O 0.00 0.00 0.00; Zn -0.69 -1.79 0.43; In 0.23 0.46 2.07; In -1.02 0.77 -1.73; F -0.79 2.50 -0.43; O 0.81 -0.52 -2.49; O -0.27 -1.53 2.31; In 2.40 0.41 -1.55; O -2.37 -0.90 -1.60; O 1.02 2.40 1.81; O 0.18 -3.34 -0.39; In 1.24 -2.57 -1.94", "imaginary_wavenumber_cm⁻¹": 73}, "end": {"it_is": "a fluoride ion", "its_anions": [{"atom": "F", "its_metals_(and_how_many_O_each_has)": "In at 2.28 Å (4 O), In at 2.33 Å (5 O), In at 2.50 Å (5 O)", "Bader_charge_e": -0.81}]}, "end_over_the_start_eV": {"r²SCAN": -0.15, "HSE06": -0.32, "DD-PBE0": -0.31, "HISS": -0.65, "HSE06, relaxed": -0.3}, "barrier_eV": {"r²SCAN": 1.61, "HSE06": 1.45, "DD-PBE0": 1.45, "HISS": 1.21, "HSE06, relaxed": 1.43}, "barrier's_range_across_methods": {"eV": 0.4, "percent_of_their_mean": 28}, "zero-point_change_eV": 0.07, "rates": {"100 °C": {"prefactor_THz": 7.3, "log10_of_the_rate_per_second": {"r²SCAN": -8.9, "HSE06": -6.7, "DD-PBE0": -6.8, "HISS": -3.5, "HSE06, relaxed": -6.4}, "range_in_decades": 5.5}, "250 °C": {"prefactor_THz": 11.0, "log10_of_the_rate_per_second": {"r²SCAN": -2.5, "HSE06": -0.9, "DD-PBE0": -0.9, "HISS": 1.4, "HSE06, relaxed": -0.7}, "range_in_decades": 3.9}, "400 °C": {"prefactor_THz": 14.0, "log10_of_the_rate_per_second": {"r²SCAN": 1.1, "HSE06": 2.3, "DD-PBE0": 2.3, "HISS": 4.1, "HSE06, relaxed": 2.5}, "range_in_decades": 3.0}}, "notes": ["Much of the cell rearranges on the way, so its barrier and prefactor may depend strongly on the cell's size."]}], "barriers_of_the_other_hops_that_were_found,_in_r²SCAN_at_the_lower_cutoff_eV": [2.31, 2.42], "notes": ["While its hops were searched, it settled 0.07 eV under the first search's lowest form, in r²SCAN, and they start from there.", "r²SCAN's search also met a minimum 0.38 eV under the start, with the defect 3.1 Å away and 15 of the atoms moved by over 0.5 Å. That may be a gain of the film's own."]}], "note_on_the_runs": "A run of rough relaxations has up to four, with the time of all and the steps of the longest.", "run_times": ["rough r²SCAN relaxations of a search, in our DFT code, 10 runs (168 atoms): 272 to 2,571 s each on 4 vCPUs (AMD EPYC, Intel Xeon).", "rough r²SCAN bands, with their saddles and descents, in our DFT code, 12 runs (168 atoms): 378 to 2,723 s each on 4 vCPUs (AMD EPYC, AMD EPYC 9755, Intel Xeon).", "r²SCAN saddle search and single point, in our DFT code (168 atoms): 378 s on 8 vCPUs (Intel Xeon 6975P-C).", "single points in HSE06, DD-PBE0, HISS, with the search for lower states, in our DFT code, 2 runs (168 atoms): 38 s each on one H100.", "HSE06 saddle search and single point, in our DFT code (168 atoms): 37 s on one H100.", "r²SCAN relaxation and single point, in our DFT code (168 atoms): 277 s on 8 vCPUs (AMD EPYC 9755).", "HSE06 relaxation and single point, in our DFT code (168 atoms): 21 s on one H100.", "the whole cell's rough r²SCAN force constants, by finite differences, in our DFT code, 2 runs (168 atoms): 200 to 201 s each on one H100."]}